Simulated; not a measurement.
{"series": "Reactions with AlH3 in the gas: exchange of ligands, by its Al–H, at a precursor's Cl", "what_changes": "the precursor, which may be a fragment of one or the product of its earlier exchanges, and may never have been made", "about": "These values are gathered from the members' own records, and the series may have further members that aren't given here. A pair of members is compared in the methods that have both. The methods disagree on it if two put it in opposite orders, each by more than any stated margin, and it's otherwise too close to tell if one is within that margin. Signs are counted likewise. A percentage is null where the mean size is within the margin. Agreement between methods doesn't show that they're right.", "quantities": [{"quantity": "the reaction's enthalpy at 298 K, in kJ/mol", "methods_and_checks": ["Single points in def2-TZVPD in PySCF, on ωB97X-D3(BJ) structures (or in a few cases ωB97X-V's) that the learned potential OrbMol-v2 proposed, with harmonic thermal terms. Each is one reaction of free molecules in the gas, which was listed by rule, and the pair may react faster in another way. Against measurements on small molecules, ωB97M-V missed three of our five marks. Its reaction enthalpies are off by 7 kJ/mol on average (8%) in 27 cases with no transition metal, which passed, and by 20 (24%) in 14 with one, which missed. Its 16 rates of abstraction are off threefold on average, which passed. Its 12 other rates are off twentyfold, and their changes between like cases by 106%, which missed. The worst are its only two of transition metals: Ti(NMe2)4 with NH3 is ten million times too slow, for no known reason, and Fe(CO)4 with H2, which changes spin, 20,000 times too fast. Its 20 activation energies are off by 7 kJ/mol (42%), which missed. In that order CCSD(T), which lacks that Ti case, is off by 6%, 16%, elevenfold, eightfold and 21%. Four more cases have no calculated rate. Nearly all the rates are of silanes and germanes, and none is of Mo, W, Ru, Rh or Ir, nor of an exchange between centres, a silylation, an addition to an oxo or a transfer of O."], "members": [{"member": "Al(CH3)2Cl + AlH3 → AlH(CH3)2 + AlH2Cl", "note": "Its own record has doubts.", "ωB97M-V": 9.4, "PW6B95-D3(BJ)": 9.0, "PBE0-D3(BJ)": 9.5, "r²SCAN-D4": 9.0}, {"member": "AlCl3 + AlH3 → AlHCl2 + AlH2Cl", "note": "Its own record has doubts.", "ωB97M-V": -18.8, "PW6B95-D3(BJ)": -18.9, "PBE0-D3(BJ)": -18.4, "r²SCAN-D4": -17.9}, {"member": "AlHCl2 + AlH3 → AlH2Cl + AlH2Cl", "ωB97M-V": -6.4, "PW6B95-D3(BJ)": -6.5, "PBE0-D3(BJ)": -6.2, "r²SCAN-D4": -5.9}, {"member": "BCl3 + AlH3 → BHCl2 + AlH2Cl", "note": "Its own record has doubts.", "ωB97M-V": -89.5, "PW6B95-D3(BJ)": -90.2, "PBE0-D3(BJ)": -87.2, "r²SCAN-D4": -89.9}, {"member": "BHCl2 + AlH3 → BH2Cl + AlH2Cl", "note": "Its own record has doubts.", "ωB97M-V": -73.5, "PW6B95-D3(BJ)": -72.7, "PBE0-D3(BJ)": -70.2, "r²SCAN-D4": -72.9}, {"member": "Co(tmeda)Cl2 + AlH3 → CoH(tmeda)Cl + AlH2Cl (tmeda is tetramethylethylenediamine, C6H16N2) (Co(tmeda)Cl2 as a quartet) (CoH(tmeda)Cl as a quartet)", "note": "Its own record has doubts.", "ωB97M-V": 17.7, "PW6B95-D3(BJ)": 21.4, "PBE0-D3(BJ)": 19.6, "r²SCAN-D4": 12.7}, {"member": "CoCl2 + AlH3 → CoHCl + AlH2Cl (CoCl2 as a quartet) (CoHCl as a quartet)", "note": "Its own record has doubts.", "ωB97M-V": -7.1, "PW6B95-D3(BJ)": -6.1, "PBE0-D3(BJ)": -9.3, "r²SCAN-D4": 0.3}, {"member": "CrO2Cl2 + AlH3 → CrH(O)2Cl + AlH2Cl", "note": "Its own record has doubts.", "ωB97M-V": -89.7, "PW6B95-D3(BJ)": -74.0, "PBE0-D3(BJ)": -71.7, "r²SCAN-D4": -57.4}, {"member": "CuCl + AlH3 → CuH + AlH2Cl", "note": "Its own record has doubts.", "ωB97M-V": -42.8, "PW6B95-D3(BJ)": -44.3, "PBE0-D3(BJ)": -45.1, "r²SCAN-D4": -55.8}, {"member": "GeCl4 + AlH3 → GeHCl3 + AlH2Cl", "note": "Its own record has doubts.", "ωB97M-V": -104.2, "PW6B95-D3(BJ)": -104.6, "PBE0-D3(BJ)": -103.6, "r²SCAN-D4": -106.6}, {"member": "GeH2Cl2 + AlH3 → GeH3Cl + AlH2Cl", "note": "Its own record has doubts.", "ωB97M-V": -93.8, "PW6B95-D3(BJ)": -93.2, "PBE0-D3(BJ)": -92.6, "r²SCAN-D4": -96.3}, {"member": "GeH3Cl + AlH3 → GeH4 + AlH2Cl", "note": "Its own record has doubts.", "ωB97M-V": -97.6, "PW6B95-D3(BJ)": -96.9, "PBE0-D3(BJ)": -96.8, "r²SCAN-D4": -102.0}, {"member": "HfCl4 + AlH3 → HfHCl3 + AlH2Cl", "ωB97M-V": 31.8, "PW6B95-D3(BJ)": 36.3, "PBE0-D3(BJ)": 36.5, "r²SCAN-D4": 37.6}, {"member": "HfH2Cl2 + AlH3 → HfH3Cl + AlH2Cl", "note": "Its own record has doubts.", "ωB97M-V": 53.5, "PW6B95-D3(BJ)": 56.9, "PBE0-D3(BJ)": 56.5, "r²SCAN-D4": 57.8}, {"member": "HfH3Cl + AlH3 → HfH4 + AlH2Cl", "note": "Its own record has doubts.", "ωB97M-V": 59.3, "PW6B95-D3(BJ)": 62.2, "PBE0-D3(BJ)": 61.5, "r²SCAN-D4": 62.8}, {"member": "HfHCl3 + AlH3 → HfH2Cl2 + AlH2Cl", "note": "Its own record has doubts.", "ωB97M-V": 44.9, "PW6B95-D3(BJ)": 48.9, "PBE0-D3(BJ)": 48.9, "r²SCAN-D4": 50.2}, {"member": "InCl3 + AlH3 → InHCl2 + AlH2Cl", "note": "Its own record has doubts.", "ωB97M-V": -77.1, "PW6B95-D3(BJ)": -74.6, "PBE0-D3(BJ)": -75.6, "r²SCAN-D4": -78.8}, {"member": "InH2Cl + AlH3 → InH3 + AlH2Cl", "ωB97M-V": -40.0, "PW6B95-D3(BJ)": -36.5, "PBE0-D3(BJ)": -37.9, "r²SCAN-D4": -39.2}, {"member": "InHCl2 + AlH3 → InH2Cl + AlH2Cl", "note": "Its own record has doubts.", "ωB97M-V": -57.4, "PW6B95-D3(BJ)": -55.0, "PBE0-D3(BJ)": -56.0, "r²SCAN-D4": -58.4}, {"member": "IrCl(CO)3 + AlH3 → IrH(CO)3 + AlH2Cl", "note": "Its own record has doubts.", "ωB97M-V": -94.5, "PW6B95-D3(BJ)": -93.5, "PBE0-D3(BJ)": -95.6, "r²SCAN-D4": -98.3}, {"member": "IrCl3 + AlH3 → IrHCl2 + AlH2Cl (IrCl3 as a triplet) (IrHCl2 as a triplet)", "note": "Its own record has doubts.", "ωB97M-V": -192.8, "PBE0-D3(BJ)": -184.4, "r²SCAN-D4": -183.0}, {"member": "Mo((CH3)3CN)2Cl2 + AlH3 → MoH((CH3)3CN)2Cl + AlH2Cl", "note": "Its own record has doubts.", "ωB97M-V": -44.9, "PW6B95-D3(BJ)": -36.0, "PBE0-D3(BJ)": -35.0, "r²SCAN-D4": -33.5}, {"member": "MoCl4 + AlH3 → MoHCl3 + AlH2Cl (MoCl4 as a triplet) (MoHCl3 as a triplet)", "ωB97M-V": -65.0, "PW6B95-D3(BJ)": -53.6, "PBE0-D3(BJ)": -55.5, "r²SCAN-D4": -53.4}, {"member": "MoCl5 + AlH3 → MoHCl4 + AlH2Cl", "note": "Its own record has doubts.", "ωB97M-V": -117.3, "PW6B95-D3(BJ)": -102.6, "PBE0-D3(BJ)": -105.3, "r²SCAN-D4": -96.8}, {"member": "MoCp2Cl2 + AlH3 → MoHCp2Cl + AlH2Cl (Cp is cyclopentadienyl, C5H5)", "note": "Its own record has doubts.", "ωB97M-V": -115.9, "PW6B95-D3(BJ)": -112.2, "PBE0-D3(BJ)": -120.4, "r²SCAN-D4": -120.6}, {"member": "MoH(O)2Cl + AlH3 → MoH2(O)2 + AlH2Cl", "note": "Its own record has doubts.", "ωB97M-V": -17.1, "PW6B95-D3(BJ)": -10.6, "PBE0-D3(BJ)": -10.3, "r²SCAN-D4": -7.8}, {"member": "MoH2(O)Cl2 + AlH3 → MoH3(O)Cl + AlH2Cl", "note": "Its own record has doubts.", "ωB97M-V": -80.7, "PW6B95-D3(BJ)": -72.0, "PBE0-D3(BJ)": -72.5, "r²SCAN-D4": -68.8}, {"member": "MoH2Cl2 + AlH3 → MoH3Cl + AlH2Cl (MoH2Cl2 as a triplet) (MoH3Cl as a triplet)", "note": "Its own record has doubts.", "ωB97M-V": -14.1, "PW6B95-D3(BJ)": -9.0, "PBE0-D3(BJ)": -10.6, "r²SCAN-D4": -11.7}, {"member": "MoH2Cl3 + AlH3 → MoH3Cl2 + AlH2Cl", "note": "Its own record has doubts.", "ωB97M-V": -66.1, "PW6B95-D3(BJ)": -58.8, "PBE0-D3(BJ)": -59.8, "r²SCAN-D4": -60.8}, {"member": "MoH3Cl + AlH3 → MoH4 + AlH2Cl (MoH3Cl as a triplet) (MoH4 as a triplet)", "note": "Its own record has doubts.", "ωB97M-V": -6.1, "PW6B95-D3(BJ)": -2.8, "PBE0-D3(BJ)": -4.4, "r²SCAN-D4": -5.3}, {"member": "MoH3Cl2 + AlH3 → MoH4Cl + AlH2Cl", "note": "Its own record has doubts.", "ωB97M-V": -11.7, "PW6B95-D3(BJ)": -5.5, "PBE0-D3(BJ)": -7.7, "r²SCAN-D4": -7.9}, {"member": "MoHCl3 + AlH3 → MoH2Cl2 + AlH2Cl (MoHCl3 as a triplet) (MoH2Cl2 as a triplet)", "note": "Its own record has doubts.", "ωB97M-V": -26.6, "PW6B95-D3(BJ)": -18.3, "PBE0-D3(BJ)": -19.0, "r²SCAN-D4": -18.4}, {"member": "MoHCl4 + AlH3 → MoH2Cl3 + AlH2Cl", "note": "Its own record has doubts.", "ωB97M-V": -125.2, "PW6B95-D3(BJ)": -109.0, "PBE0-D3(BJ)": -111.8, "r²SCAN-D4": -100.9}, {"member": "MoO2Cl2 + AlH3 → MoH(O)2Cl + AlH2Cl", "note": "Its own record has doubts.", "ωB97M-V": -42.7, "PW6B95-D3(BJ)": -33.3, "PBE0-D3(BJ)": -32.1, "r²SCAN-D4": -27.1}, {"member": "MoOCl3 + AlH3 → MoH(O)Cl2 + AlH2Cl", "note": "Its own record has doubts.", "ωB97M-V": -82.2, "PW6B95-D3(BJ)": -72.2, "PBE0-D3(BJ)": -72.9, "r²SCAN-D4": -68.8}, {"member": "MoOCl4 + AlH3 → MoH(O)Cl3 + AlH2Cl", "note": "Its own record has doubts.", "ωB97M-V": -123.0, "PW6B95-D3(BJ)": -107.9, "PBE0-D3(BJ)": -109.5, "r²SCAN-D4": -98.9}, {"member": "Nb(CH3)3Cl2 + AlH3 → NbH(CH3)3Cl + AlH2Cl", "ωB97M-V": -2.4, "PW6B95-D3(BJ)": 5.0, "PBE0-D3(BJ)": 1.9, "r²SCAN-D4": 6.2}, {"member": "NbCl5 + AlH3 → NbHCl4 + AlH2Cl", "note": "Its own record has doubts.", "ωB97M-V": -69.5, "PW6B95-D3(BJ)": -58.2, "PBE0-D3(BJ)": -60.0, "r²SCAN-D4": -53.4}, {"member": "NbH2Cl3 + AlH3 → NbH3Cl2 + AlH2Cl", "ωB97M-V": -39.9, "PW6B95-D3(BJ)": -31.1, "PBE0-D3(BJ)": -32.0, "r²SCAN-D4": -27.7}, {"member": "NbH3Cl2 + AlH3 → NbH4Cl + AlH2Cl", "note": "Its own record has doubts.", "ωB97M-V": 44.1, "PW6B95-D3(BJ)": 48.8, "PBE0-D3(BJ)": 49.2, "r²SCAN-D4": 51.0}, {"member": "NbHCl4 + AlH3 → NbH2Cl3 + AlH2Cl", "ωB97M-V": -40.4, "PW6B95-D3(BJ)": -28.5, "PBE0-D3(BJ)": -29.7, "r²SCAN-D4": -23.1}, {"member": "Ni(tmeda)Cl2 + AlH3 → NiH(tmeda)Cl + AlH2Cl (tmeda is tetramethylethylenediamine, C6H16N2) (Ni(tmeda)Cl2 as a triplet) (NiH(tmeda)Cl as a triplet)", "note": "Its own record has doubts.", "ωB97M-V": 5.4, "PW6B95-D3(BJ)": 8.0, "PBE0-D3(BJ)": 6.6, "r²SCAN-D4": 0.1}, {"member": "NiCl2 + AlH3 → NiHCl + AlH2Cl (NiCl2 as a triplet) (NiHCl as a triplet)", "note": "Its own record has doubts.", "ωB97M-V": -21.5, "PW6B95-D3(BJ)": -14.8, "PBE0-D3(BJ)": -17.5, "r²SCAN-D4": -8.3}, {"member": "NiH(tmeda)Cl + AlH3 → NiH2(tmeda) + AlH2Cl (tmeda is tetramethylethylenediamine, C6H16N2) (NiH(tmeda)Cl as a triplet)", "note": "Its own record has doubts.", "ωB97M-V": -15.1, "PW6B95-D3(BJ)": -14.1, "PBE0-D3(BJ)": -10.2, "r²SCAN-D4": -42.6}, {"member": "NiHCl + AlH3 → NiH2 + AlH2Cl (NiHCl as a triplet) (NiH2 as a triplet)", "note": "Its own record has doubts.", "ωB97M-V": -15.9, "PW6B95-D3(BJ)": -12.6, "PBE0-D3(BJ)": -12.9, "r²SCAN-D4": -18.5}, {"member": "PtCl2(CO)2 + AlH3 → PtHCl(CO)2 + AlH2Cl", "ωB97M-V": -144.9, "PW6B95-D3(BJ)": -138.5, "PBE0-D3(BJ)": -137.9, "r²SCAN-D4": -136.9}, {"member": "PtHCl(CO)2 + AlH3 → PtH2(CO)2 + AlH2Cl", "ωB97M-V": -121.4, "PW6B95-D3(BJ)": -117.7, "PBE0-D3(BJ)": -119.5, "r²SCAN-D4": -122.1}, {"member": "ReCl5 + AlH3 → ReHCl4 + AlH2Cl (ReCl5 as a triplet) (ReHCl4 as a triplet)", "note": "Its own record has doubts.", "ωB97M-V": -108.5, "PW6B95-D3(BJ)": -98.3, "PBE0-D3(BJ)": -100.0, "r²SCAN-D4": -97.5}, {"member": "RhCl(CO)2 + AlH3 → RhH(CO)2 + AlH2Cl", "note": "Its own record has doubts.", "ωB97M-V": -82.6, "PW6B95-D3(BJ)": -79.7, "PBE0-D3(BJ)": -76.8, "r²SCAN-D4": -71.1}, {"member": "RhCl(PF3)2 + AlH3 → RhH(PF3)2 + AlH2Cl", "note": "Its own record has doubts.", "ωB97M-V": -72.2, "PW6B95-D3(BJ)": -67.2, "PBE0-D3(BJ)": -67.0, "r²SCAN-D4": -59.6}, {"member": "RhCl3 + AlH3 → RhHCl2 + AlH2Cl (RhHCl2 as a triplet)", "note": "Its own record has doubts.", "ωB97M-V": -186.2, "PW6B95-D3(BJ)": -179.7, "PBE0-D3(BJ)": -188.4, "r²SCAN-D4": -189.0}, {"member": "RhH2Cl + AlH3 → RhH3 + AlH2Cl", "note": "Its own record has doubts.", "ωB97M-V": -126.0, "PW6B95-D3(BJ)": -123.9, "PBE0-D3(BJ)": -127.4, "r²SCAN-D4": -128.8}, {"member": "RhHCl2 + AlH3 → RhH2Cl + AlH2Cl (RhHCl2 as a triplet)", "note": "Its own record has doubts.", "ωB97M-V": -140.6, "PW6B95-D3(BJ)": -130.4, "PBE0-D3(BJ)": -126.8, "r²SCAN-D4": -115.6}, {"member": "RuCl2(CO)3 + AlH3 → RuHCl(CO)3 + AlH2Cl", "note": "Its own record has doubts.", "ωB97M-V": -153.7, "PW6B95-D3(BJ)": -147.3, "PBE0-D3(BJ)": -145.9, "r²SCAN-D4": -141.5}, {"member": "RuCl4 + AlH3 → RuHCl3 + AlH2Cl", "note": "Its own record has doubts.", "ωB97M-V": -149.7, "PW6B95-D3(BJ)": -140.0, "PBE0-D3(BJ)": -142.6, "r²SCAN-D4": -136.9}, {"member": "RuHCl(CO)3 + AlH3 → RuH2(CO)3 + AlH2Cl", "note": "Its own record has doubts.", "ωB97M-V": -71.9, "PW6B95-D3(BJ)": -69.2, "PBE0-D3(BJ)": -72.6, "r²SCAN-D4": -74.6}, {"member": "RuHCl3 + AlH3 → RuH2Cl2 + AlH2Cl (RuH2Cl2 as a triplet)", "note": "Its own record has doubts.", "ωB97M-V": -163.3, "PW6B95-D3(BJ)": -152.9, "PBE0-D3(BJ)": -161.3, "r²SCAN-D4": -159.3}, {"member": "ScCl3 + AlH3 → ScHCl2 + AlH2Cl", "note": "Its own record has doubts.", "ωB97M-V": 51.3, "PW6B95-D3(BJ)": 58.6, "PBE0-D3(BJ)": 58.9, "r²SCAN-D4": 61.9}, {"member": "ScCp2Cl + AlH3 → ScHCp2 + AlH2Cl (Cp is cyclopentadienyl, C5H5)", "note": "Its own record has doubts.", "ωB97M-V": 50.0, "PW6B95-D3(BJ)": 55.7, "PBE0-D3(BJ)": 53.9, "r²SCAN-D4": 54.5}, {"member": "ScH2Cl + AlH3 → ScH3 + AlH2Cl", "note": "Its own record has doubts.", "ωB97M-V": 64.7, "PW6B95-D3(BJ)": 70.1, "PBE0-D3(BJ)": 69.8, "r²SCAN-D4": 71.1}, {"member": "ScHCl2 + AlH3 → ScH2Cl + AlH2Cl", "note": "Its own record has doubts.", "ωB97M-V": 59.7, "PW6B95-D3(BJ)": 65.9, "PBE0-D3(BJ)": 65.9, "r²SCAN-D4": 67.9}, {"member": "SiCl(CH3)3 + AlH3 → SiH(CH3)3 + AlH2Cl", "ωB97M-V": -47.2, "PW6B95-D3(BJ)": -49.9, "PBE0-D3(BJ)": -48.0, "r²SCAN-D4": -50.9}, {"member": "SiCl4 + AlH3 → SiHCl3 + AlH2Cl", "ωB97M-V": -75.0, "PW6B95-D3(BJ)": -77.0, "PBE0-D3(BJ)": -75.7, "r²SCAN-D4": -78.1}, {"member": "SiH2Cl2 + AlH3 → SiH3Cl + AlH2Cl", "note": "Its own record has doubts.", "ωB97M-V": -68.6, "PW6B95-D3(BJ)": -69.7, "PBE0-D3(BJ)": -68.6, "r²SCAN-D4": -71.3}, {"member": "SiHCl3 + AlH3 → SiH2Cl2 + AlH2Cl", "note": "Its own record has doubts.", "ωB97M-V": -68.3, "PW6B95-D3(BJ)": -69.9, "PBE0-D3(BJ)": -68.7, "r²SCAN-D4": -70.8}, {"member": "SnCl2 + AlH3 → SnHCl + AlH2Cl", "note": "Its own record has doubts.", "ωB97M-V": -16.5, "PW6B95-D3(BJ)": -11.0, "PBE0-D3(BJ)": -12.9, "r²SCAN-D4": -12.8}, {"member": "SnCl4 + AlH3 → SnHCl3 + AlH2Cl", "ωB97M-V": -95.5, "PW6B95-D3(BJ)": -94.0, "PBE0-D3(BJ)": -94.3, "r²SCAN-D4": -96.4}, {"member": "SnH2Cl2 + AlH3 → SnH3Cl + AlH2Cl", "note": "Its own record has doubts.", "ωB97M-V": -80.6, "PW6B95-D3(BJ)": -78.5, "PBE0-D3(BJ)": -79.2, "r²SCAN-D4": -81.4}, {"member": "SnH3Cl + AlH3 → SnH4 + AlH2Cl", "note": "Its own record has doubts.", "ωB97M-V": -80.3, "PW6B95-D3(BJ)": -78.3, "PBE0-D3(BJ)": -79.4, "r²SCAN-D4": -82.5}, {"member": "SnHCl + AlH3 → SnH2 + AlH2Cl", "note": "Its own record has doubts.", "ωB97M-V": -29.6, "PW6B95-D3(BJ)": -23.9, "PBE0-D3(BJ)": -26.2, "r²SCAN-D4": -26.9}, {"member": "SnHCl3 + AlH3 → SnH2Cl2 + AlH2Cl", "ωB97M-V": -86.2, "PW6B95-D3(BJ)": -84.4, "PBE0-D3(BJ)": -84.8, "r²SCAN-D4": -86.8}, {"member": "Ta(CH3)3Cl2 + AlH3 → TaH(CH3)3Cl + AlH2Cl", "ωB97M-V": 15.9, "PW6B95-D3(BJ)": 21.0, "PBE0-D3(BJ)": 18.3, "r²SCAN-D4": 20.5}, {"member": "TaCl5 + AlH3 → TaHCl4 + AlH2Cl", "ωB97M-V": -46.8, "PW6B95-D3(BJ)": -39.8, "PBE0-D3(BJ)": -41.7, "r²SCAN-D4": -39.0}, {"member": "TaH(CH3)3Cl + AlH3 → TaH2(CH3)3 + AlH2Cl", "note": "Its own record has doubts.", "ωB97M-V": 13.7, "PW6B95-D3(BJ)": 17.0, "PBE0-D3(BJ)": 15.9, "r²SCAN-D4": 16.0}, {"member": "TaH2Cl3 + AlH3 → TaH3Cl2 + AlH2Cl", "note": "Its own record has doubts.", "ωB97M-V": -18.6, "PW6B95-D3(BJ)": -8.5, "PBE0-D3(BJ)": -11.4, "r²SCAN-D4": -5.9}, {"member": "TaH3Cl2 + AlH3 → TaH4Cl + AlH2Cl", "note": "Its own record has doubts.", "ωB97M-V": 39.8, "PW6B95-D3(BJ)": 46.2, "PBE0-D3(BJ)": 47.4, "r²SCAN-D4": 48.4}, {"member": "TaHCl4 + AlH3 → TaH2Cl3 + AlH2Cl", "note": "Its own record has doubts.", "ωB97M-V": -21.4, "PW6B95-D3(BJ)": -16.0, "PBE0-D3(BJ)": -16.5, "r²SCAN-D4": -15.8}, {"member": "Ti(CH3)Cl3 + AlH3 → TiH(CH3)Cl2 + AlH2Cl", "ωB97M-V": 19.7, "PW6B95-D3(BJ)": 29.1, "PBE0-D3(BJ)": 30.4, "r²SCAN-D4": 35.5}, {"member": "Ti(N(CH3)2)2Cl2 + AlH3 → TiH(N(CH3)2)2Cl + AlH2Cl", "note": "Its own record has doubts.", "ωB97M-V": 23.0, "PW6B95-D3(BJ)": 30.5, "PBE0-D3(BJ)": 31.8, "r²SCAN-D4": 34.7}, {"member": "TiCl4 + AlH3 → TiHCl3 + AlH2Cl", "ωB97M-V": -2.8, "PW6B95-D3(BJ)": 9.9, "PBE0-D3(BJ)": 11.7, "r²SCAN-D4": 19.5}, {"member": "TiCpCl3 + AlH3 → TiHCpCl2 + AlH2Cl (Cp is cyclopentadienyl, C5H5)", "note": "Its own record has doubts.", "ωB97M-V": -21.7, "PW6B95-D3(BJ)": -9.7, "PBE0-D3(BJ)": -9.6, "r²SCAN-D4": -3.4}, {"member": "TiH2Cl2 + AlH3 → TiH3Cl + AlH2Cl", "note": "Its own record has doubts.", "ωB97M-V": 38.9, "PW6B95-D3(BJ)": 46.1, "PBE0-D3(BJ)": 46.9, "r²SCAN-D4": 50.8}, {"member": "TiH3Cl + AlH3 → TiH4 + AlH2Cl", "note": "Its own record has doubts.", "ωB97M-V": 46.5, "PW6B95-D3(BJ)": 52.8, "PBE0-D3(BJ)": 53.3, "r²SCAN-D4": 57.0}, {"member": "TiHCl3 + AlH3 → TiH2Cl2 + AlH2Cl", "ωB97M-V": 24.9, "PW6B95-D3(BJ)": 34.3, "PBE0-D3(BJ)": 35.6, "r²SCAN-D4": 41.4}, {"member": "TiHCpCl2 + AlH3 → TiH2CpCl + AlH2Cl (Cp is cyclopentadienyl, C5H5)", "note": "Its own record has doubts.", "ωB97M-V": 22.9, "PW6B95-D3(BJ)": 31.0, "PBE0-D3(BJ)": 31.6, "r²SCAN-D4": 35.0}, {"member": "VCl4 + AlH3 → VHCl3 + AlH2Cl", "ωB97M-V": -42.7, "PW6B95-D3(BJ)": -29.0, "PBE0-D3(BJ)": -27.8, "r²SCAN-D4": -17.8}, {"member": "VOCl3 + AlH3 → VH(O)Cl2 + AlH2Cl", "note": "Its own record has doubts.", "ωB97M-V": -43.9, "PW6B95-D3(BJ)": -29.5, "PBE0-D3(BJ)": -27.4, "r²SCAN-D4": -16.5}, {"member": "WCl5 + AlH3 → WHCl4 + AlH2Cl", "note": "Its own record has doubts.", "ωB97M-V": -84.2, "PW6B95-D3(BJ)": -74.9, "PBE0-D3(BJ)": -77.6, "r²SCAN-D4": -73.9}, {"member": "WCl6 + AlH3 → WHCl5 + AlH2Cl", "note": "Its own record has doubts.", "ωB97M-V": -96.0, "PW6B95-D3(BJ)": -76.3, "PBE0-D3(BJ)": -78.8, "r²SCAN-D4": -64.1}, {"member": "WH(O)2Cl + AlH3 → WH2(O)2 + AlH2Cl", "note": "Its own record has doubts.", "ωB97M-V": -14.1, "PW6B95-D3(BJ)": -8.7, "PBE0-D3(BJ)": -8.8, "r²SCAN-D4": -7.1}, {"member": "WH(O)Cl3 + AlH3 → WH2(O)Cl2 + AlH2Cl", "note": "Its own record has doubts.", "ωB97M-V": -99.0, "PW6B95-D3(BJ)": -88.3, "PBE0-D3(BJ)": -89.8, "r²SCAN-D4": -83.6}, {"member": "WH2(O)Cl2 + AlH3 → WH3(O)Cl + AlH2Cl", "ωB97M-V": -65.6, "PW6B95-D3(BJ)": -58.0, "PBE0-D3(BJ)": -59.0, "r²SCAN-D4": -55.7}, {"member": "WH2Cl3 + AlH3 → WH3Cl2 + AlH2Cl", "note": "Its own record has doubts.", "ωB97M-V": -61.4, "PW6B95-D3(BJ)": -54.3, "PBE0-D3(BJ)": -55.6, "r²SCAN-D4": -55.5}, {"member": "WH2Cl4 + AlH3 → WH3Cl3 + AlH2Cl", "ωB97M-V": -131.3, "PW6B95-D3(BJ)": -116.5, "PBE0-D3(BJ)": -122.5, "r²SCAN-D4": -113.0}, {"member": "WH3(O)Cl + AlH3 → WH4(O) + AlH2Cl", "note": "Its own record has doubts.", "ωB97M-V": 28.6, "PW6B95-D3(BJ)": 33.3, "PBE0-D3(BJ)": 33.1, "r²SCAN-D4": 34.7}, {"member": "WH3Cl2 + AlH3 → WH4Cl + AlH2Cl", "note": "Its own record has doubts.", "ωB97M-V": -13.7, "PW6B95-D3(BJ)": -7.7, "PBE0-D3(BJ)": -9.6, "r²SCAN-D4": -10.7}, {"member": "WH3Cl3 + AlH3 → WH4Cl2 + AlH2Cl", "note": "Its own record has doubts.", "ωB97M-V": -59.9, "PW6B95-D3(BJ)": -52.5, "PBE0-D3(BJ)": -53.0, "r²SCAN-D4": -52.0}, {"member": "WHCl4 + AlH3 → WH2Cl3 + AlH2Cl", "note": "Its own record has doubts.", "ωB97M-V": -91.7, "PW6B95-D3(BJ)": -81.2, "PBE0-D3(BJ)": -84.6, "r²SCAN-D4": -81.0}, {"member": "WHCl5 + AlH3 → WH2Cl4 + AlH2Cl", "note": "Its own record has doubts.", "ωB97M-V": -137.0, "PW6B95-D3(BJ)": -125.3, "PBE0-D3(BJ)": -126.8, "r²SCAN-D4": -123.6}, {"member": "WO2Cl2 + AlH3 → WH(O)2Cl + AlH2Cl", "note": "Its own record has doubts.", "ωB97M-V": -40.7, "PW6B95-D3(BJ)": -33.3, "PBE0-D3(BJ)": -32.5, "r²SCAN-D4": -28.9}, {"member": "WOCl4 + AlH3 → WH(O)Cl3 + AlH2Cl", "note": "Its own record has doubts.", "ωB97M-V": -92.7, "PW6B95-D3(BJ)": -83.2, "PBE0-D3(BJ)": -84.8, "r²SCAN-D4": -79.9}, {"member": "YCl3 + AlH3 → YHCl2 + AlH2Cl", "note": "Its own record has doubts.", "ωB97M-V": 65.0, "PW6B95-D3(BJ)": 69.8, "PBE0-D3(BJ)": 69.3, "r²SCAN-D4": 70.1}, {"member": "ZnCl2 + AlH3 → ZnHCl + AlH2Cl", "ωB97M-V": -54.8, "PW6B95-D3(BJ)": -52.2, "PBE0-D3(BJ)": -52.2, "r²SCAN-D4": -58.0}, {"member": "ZrCl4 + AlH3 → ZrHCl3 + AlH2Cl", "ωB97M-V": 31.6, "PW6B95-D3(BJ)": 37.6, "PBE0-D3(BJ)": 38.1, "r²SCAN-D4": 39.7}, {"member": "ZrH2Cl2 + AlH3 → ZrH3Cl + AlH2Cl", "note": "Its own record has doubts.", "ωB97M-V": 53.1, "PW6B95-D3(BJ)": 57.1, "PBE0-D3(BJ)": 56.9, "r²SCAN-D4": 58.3}, {"member": "ZrH3Cl + AlH3 → ZrH4 + AlH2Cl", "note": "Its own record has doubts.", "ωB97M-V": 58.6, "PW6B95-D3(BJ)": 62.1, "PBE0-D3(BJ)": 61.8, "r²SCAN-D4": 63.4}, {"member": "ZrHCl3 + AlH3 → ZrH2Cl2 + AlH2Cl", "note": "Its own record has doubts.", "ωB97M-V": 45.1, "PW6B95-D3(BJ)": 50.0, "PBE0-D3(BJ)": 50.1, "r²SCAN-D4": 51.6}], "agreement": {"margin": 4.0, "all methods": {"on_each_member's_sign": {"agree": 101, "disagree": 0, "too_close_to_tell": 6}, "on_each_pair's_order": {"agree": 5182, "disagree": 97, "too_close_to_tell": 392}}, "PBE0-D3(BJ) against ωB97M-V": {"on_each_member's_sign": {"agree": 105, "disagree": 0, "too_close_to_tell": 2}, "on_each_pair's_order": {"agree": 5330, "disagree": 12, "too_close_to_tell": 329}, "mean_difference": 5.38, "mean_absolute_difference_as_percent_of_the_mean_size": 9.1, "mean_absolute_difference_in_changes_between_members_as_percent_of_their_mean_size": 7.2}, "r²SCAN-D4 against ωB97M-V": {"on_each_member's_sign": {"agree": 102, "disagree": 0, "too_close_to_tell": 5}, "on_each_pair's_order": {"agree": 5206, "disagree": 94, "too_close_to_tell": 371}, "mean_difference": 6.96, "mean_absolute_difference_as_percent_of_the_mean_size": 14.3, "mean_absolute_difference_in_changes_between_members_as_percent_of_their_mean_size": 14.1}, "PW6B95-D3(BJ) against ωB97M-V": {"on_each_member's_sign": {"agree": 103, "disagree": 0, "too_close_to_tell": 3}, "on_each_pair's_order": {"agree": 5224, "disagree": 14, "too_close_to_tell": 327}, "mean_difference": 6.07, "mean_absolute_difference_as_percent_of_the_mean_size": 10.3, "mean_absolute_difference_in_changes_between_members_as_percent_of_their_mean_size": 7.3}}}, {"quantity": "the enthalpy of the fastest path's highest saddle over the free reactants at 298 K, in kJ/mol", "methods_and_checks": ["Single points in def2-TZVPD in PySCF, on ωB97X-D3(BJ) structures (or in a few cases ωB97X-V's) that the learned potential OrbMol-v2 proposed, with harmonic thermal terms. Each is one reaction of free molecules in the gas, which was listed by rule, and the pair may react faster in another way. Against measurements on small molecules, ωB97M-V missed three of our five marks. Its reaction enthalpies are off by 7 kJ/mol on average (8%) in 27 cases with no transition metal, which passed, and by 20 (24%) in 14 with one, which missed. Its 16 rates of abstraction are off threefold on average, which passed. Its 12 other rates are off twentyfold, and their changes between like cases by 106%, which missed. The worst are its only two of transition metals: Ti(NMe2)4 with NH3 is ten million times too slow, for no known reason, and Fe(CO)4 with H2, which changes spin, 20,000 times too fast. Its 20 activation energies are off by 7 kJ/mol (42%), which missed. In that order CCSD(T), which lacks that Ti case, is off by 6%, 16%, elevenfold, eightfold and 21%. Four more cases have no calculated rate. Nearly all the rates are of silanes and germanes, and none is of Mo, W, Ru, Rh or Ir, nor of an exchange between centres, a silylation, an addition to an oxo or a transfer of O."], "members": [{"member": "CrO2Cl2 + AlH3 → CrH(O)2Cl + AlH2Cl", "note": "Its own record has doubts.", "ωB97M-V": -15.8, "PW6B95-D3(BJ)": -20.7, "PBE0-D3(BJ)": -20.7, "r²SCAN-D4": -23.2}, {"member": "GeCl4 + AlH3 → GeHCl3 + AlH2Cl", "note": "Its own record has doubts.", "ωB97M-V": -9.6, "PW6B95-D3(BJ)": -15.7, "PBE0-D3(BJ)": -17.5, "r²SCAN-D4": -16.2}, {"member": "GeH2Cl2 + AlH3 → GeH3Cl + AlH2Cl", "note": "Its own record has doubts.", "ωB97M-V": -11.0, "PW6B95-D3(BJ)": -21.0, "PBE0-D3(BJ)": -23.6, "r²SCAN-D4": -26.9}, {"member": "GeH3Cl + AlH3 → GeH4 + AlH2Cl", "note": "Its own record has doubts.", "ωB97M-V": -3.5, "PW6B95-D3(BJ)": -12.7, "PBE0-D3(BJ)": -15.6, "r²SCAN-D4": -17.8}, {"member": "Mo((CH3)3CN)2Cl2 + AlH3 → MoH((CH3)3CN)2Cl + AlH2Cl", "note": "Its own record has doubts.", "ωB97M-V": -105.1, "PW6B95-D3(BJ)": -111.3, "PBE0-D3(BJ)": -107.5, "r²SCAN-D4": -101.9}, {"member": "MoCp2Cl2 + AlH3 → MoHCp2Cl + AlH2Cl (Cp is cyclopentadienyl, C5H5)", "note": "Its own record has doubts.", "ωB97M-V": 2.7, "PW6B95-D3(BJ)": -6.4, "PBE0-D3(BJ)": -4.1, "r²SCAN-D4": -6.6}, {"member": "MoH(O)2Cl + AlH3 → MoH2(O)2 + AlH2Cl", "note": "Its own record has doubts.", "ωB97M-V": -90.5, "PW6B95-D3(BJ)": -94.1, "PBE0-D3(BJ)": -95.1, "r²SCAN-D4": -93.7}, {"member": "MoO2Cl2 + AlH3 → MoH(O)2Cl + AlH2Cl", "note": "Its own record has doubts.", "ωB97M-V": -59.9, "PW6B95-D3(BJ)": -62.3, "PBE0-D3(BJ)": -58.8, "r²SCAN-D4": -52.8}, {"member": "MoOCl4 + AlH3 → MoH(O)Cl3 + AlH2Cl", "note": "Its own record has doubts.", "ωB97M-V": -94.1, "PW6B95-D3(BJ)": -96.8, "PBE0-D3(BJ)": -93.0, "r²SCAN-D4": -88.9}, {"member": "NbCl5 + AlH3 → NbHCl4 + AlH2Cl", "note": "Its own record has doubts.", "ωB97M-V": -106.5, "PW6B95-D3(BJ)": -110.8, "PBE0-D3(BJ)": -108.3, "r²SCAN-D4": -100.7}, {"member": "RhCl(CO)2 + AlH3 → RhH(CO)2 + AlH2Cl", "note": "Its own record has doubts.", "ωB97M-V": -206.5, "PW6B95-D3(BJ)": -207.3, "PBE0-D3(BJ)": -206.3, "r²SCAN-D4": -206.6}, {"member": "RuCl2(CO)3 + AlH3 → RuHCl(CO)3 + AlH2Cl", "note": "Its own record has doubts.", "ωB97M-V": -245.1, "PW6B95-D3(BJ)": -238.5, "PBE0-D3(BJ)": -235.3, "r²SCAN-D4": -227.0}, {"member": "SiCl(CH3)3 + AlH3 → SiH(CH3)3 + AlH2Cl", "ωB97M-V": 10.3, "PW6B95-D3(BJ)": 1.3, "PBE0-D3(BJ)": -1.2, "r²SCAN-D4": -2.8}, {"member": "SiCl4 + AlH3 → SiHCl3 + AlH2Cl", "ωB97M-V": 9.5, "PW6B95-D3(BJ)": -2.6, "PBE0-D3(BJ)": -4.6, "r²SCAN-D4": -1.8}, {"member": "SiH2Cl2 + AlH3 → SiH3Cl + AlH2Cl", "note": "Its own record has doubts.", "ωB97M-V": 0.8, "PW6B95-D3(BJ)": -10.2, "PBE0-D3(BJ)": -12.7, "r²SCAN-D4": -13.7}, {"member": "SiHCl3 + AlH3 → SiH2Cl2 + AlH2Cl", "note": "Its own record has doubts.", "ωB97M-V": 2.6, "PW6B95-D3(BJ)": -5.6, "PBE0-D3(BJ)": -7.6, "r²SCAN-D4": -5.2}, {"member": "SnH2Cl2 + AlH3 → SnH3Cl + AlH2Cl", "note": "Its own record has doubts.", "ωB97M-V": -48.6, "PW6B95-D3(BJ)": -57.5, "PBE0-D3(BJ)": -59.5, "r²SCAN-D4": -63.0}, {"member": "SnH3Cl + AlH3 → SnH4 + AlH2Cl", "note": "Its own record has doubts.", "ωB97M-V": -40.0, "PW6B95-D3(BJ)": -48.7, "PBE0-D3(BJ)": -50.8, "r²SCAN-D4": -53.7}, {"member": "TiCpCl3 + AlH3 → TiHCpCl2 + AlH2Cl (Cp is cyclopentadienyl, C5H5)", "note": "Its own record has doubts.", "ωB97M-V": -75.3, "PW6B95-D3(BJ)": -79.4, "PBE0-D3(BJ)": -78.1, "r²SCAN-D4": -74.7}, {"member": "VOCl3 + AlH3 → VH(O)Cl2 + AlH2Cl", "note": "Its own record has doubts.", "ωB97M-V": -53.7, "PW6B95-D3(BJ)": -59.7, "PBE0-D3(BJ)": -57.1, "r²SCAN-D4": -54.5}, {"member": "WCl6 + AlH3 → WHCl5 + AlH2Cl", "note": "Its own record has doubts.", "ωB97M-V": 9.9, "PW6B95-D3(BJ)": 5.5, "PBE0-D3(BJ)": 8.2, "r²SCAN-D4": 13.9}, {"member": "WH(O)2Cl + AlH3 → WH2(O)2 + AlH2Cl", "note": "Its own record has doubts.", "ωB97M-V": -89.7, "PW6B95-D3(BJ)": -88.4, "PBE0-D3(BJ)": -90.0, "r²SCAN-D4": -87.6}, {"member": "WH3Cl2 + AlH3 → WH4Cl + AlH2Cl", "note": "Its own record has doubts.", "ωB97M-V": -137.5, "PW6B95-D3(BJ)": -140.6, "PBE0-D3(BJ)": -145.1, "r²SCAN-D4": -144.8}, {"member": "WO2Cl2 + AlH3 → WH(O)2Cl + AlH2Cl", "note": "Its own record has doubts.", "ωB97M-V": -81.1, "PW6B95-D3(BJ)": -87.0, "PBE0-D3(BJ)": -86.5, "r²SCAN-D4": -84.9}, {"member": "WOCl4 + AlH3 → WH(O)Cl3 + AlH2Cl", "note": "Its own record has doubts.", "ωB97M-V": -81.4, "PW6B95-D3(BJ)": -85.1, "PBE0-D3(BJ)": -81.2, "r²SCAN-D4": -77.1}], "agreement": {"margin": 4.0, "all methods": {"on_each_member's_sign": {"agree": 19, "disagree": 1, "too_close_to_tell": 5}, "on_each_pair's_order": {"agree": 270, "disagree": 2, "too_close_to_tell": 28}}, "PW6B95-D3(BJ) against ωB97M-V": {"on_each_member's_sign": {"agree": 19, "disagree": 0, "too_close_to_tell": 6}, "on_each_pair's_order": {"agree": 280, "disagree": 0, "too_close_to_tell": 20}, "mean_difference": -5.46, "mean_absolute_difference_as_percent_of_the_mean_size": 9.6, "mean_absolute_difference_in_changes_between_members_as_percent_of_their_mean_size": 6.3}, "PBE0-D3(BJ) against ωB97M-V": {"on_each_member's_sign": {"agree": 19, "disagree": 1, "too_close_to_tell": 5}, "on_each_pair's_order": {"agree": 276, "disagree": 0, "too_close_to_tell": 24}, "mean_difference": -5.32, "mean_absolute_difference_as_percent_of_the_mean_size": 9.9, "mean_absolute_difference_in_changes_between_members_as_percent_of_their_mean_size": 9.2}, "r²SCAN-D4 against ωB97M-V": {"on_each_member's_sign": {"agree": 19, "disagree": 0, "too_close_to_tell": 6}, "on_each_pair's_order": {"agree": 274, "disagree": 2, "too_close_to_tell": 24}, "mean_difference": -3.72, "mean_absolute_difference_as_percent_of_the_mean_size": 12.2, "mean_absolute_difference_in_changes_between_members_as_percent_of_their_mean_size": 13.8}}}]}